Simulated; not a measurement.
{"material": "F-43m SiGe(110) on P6₃/m Ba₄Ta₂O₉(0001)", "family": "junctions of semiconductors and insulators", "design": {"substrate": "Ba4Ta2O9", "film": "SiGe", "fit": 1}, "method": "One abrupt interface between two stoichiometric slabs in vacuum, at 0 K, with the film strained to the substrate. Indices are on the axes of each space group's standard setting. Each crystal was relaxed beforehand in r²SCAN+rVV10 in VASP. The learned potential PET-MAD ranked its faces and endings, and with D3 chose the arrangement, and but for magnetic metals and some other magnets set the film's thinning and inner displacements and each slab's far face, which DFT holds as they are. r²SCAN+rVV10 in our DFT code (PAW, 480 eV, dipole correction) relaxed up to 6 Å on each side of the interface, and the same atoms of each slab alone, for up to three pairs of endings. The values are those of the pair with the highest work of separation less the cost of its two cuts, which is the potential's less what the bare slabs gain in DFT. Band edges are those of the unstrained bulk crystals in HSE06, plus any spin–orbit shift from r²SCAN in VASP, lined up by the atoms' potentials in each slab's middle, and followed to the interface along any field there.", "check_against_measurements": {"summary": "The valence offsets were compared with published measurements on 103 pairs, whatever face was measured, and the conduction offsets on 40, many of them derived from measured gaps. They were 0.91 and 0.93 eV off (root mean square). Half of the valence offsets were within 0.38 eV, but 19 missed by over 1 eV, and the worst by 3.9 eV. Sorted afterwards, those with a face that is said to be made neutral by a partly filled plane, or with a warning of a field, did no better than predicting no change, and those with a gap of over 6 eV were about 1.2 eV off. The work and the dipole are unchecked. About a fifth of the library was added after this comparison: most of its magnets, ordered alloys and semimetals, every crystal of over 24 atoms, and those with Pr, Nd or a noble gas.", "properties": {"valence offset": {"bar": "missed, with a mean error in a change of 0.92 eV, against a bar of 0.35 and 1.76 for predicting no change", "least_change_taken_as_resolved": "0.95 eV"}, "conduction offset": {"bar": "missed, with a mean error in a change of 0.70 eV, against a bar of 0.35 and 1.42 for predicting no change", "least_change_taken_as_resolved": "0.95 eV"}}}, "known_limit": "Our DFT code often warns that a k-mesh, which is shifted off Γ, lacks the crystal's symmetry. For 107 bulk crystals with that warning, the HSE06 gaps were within 0.1 eV of VASP's. Its effect on the slabs is untested.", "warnings": ["Only those faces of Ba₄Ta₂O₉ that have small cells were tried, so it may have one of lower energy.", "Nothing tests how far the two crystals would react in time, or whether this interface could be grown. Other faces, endings or oxygen contents can give very different values."], "caution": "Some of these results are doubtful; see the notes after them.", "substrate": {"formula": "Ba4Ta2O9", "space_group": "P6_3/m", "lattice_lengths_A": [6.069, 6.069, 16.417], "face": "(0001)", "cells_in_the_ending": 2, "outer_planes_before_relaxing": "Ba, O₆ at 1.8 Å, Ba₂ at 2.2 Å, Ta₂ at 2.6 Å", "on_the_relaxed_bare_face": "each element's outermost atom lies at a depth of 0.0 Å for Ba, 1.3 Å for O and 2.3 Å for Ta", "hse06_gap_eV": 5.6, "r2scan_rvv10_gap_without_spin_orbit_coupling_eV": 4.56, "spin_orbit_coupling_included": true, "bare_ionisation_energy_eV": 4.29, "bare_electron_affinity_eV": -1.31}, "film": {"formula": "SiGe", "space_group": "F-43m", "lattice_lengths_A": [5.53, 5.53, 5.53], "face": "(110)", "cells_in_the_ending": 1, "outer_planes_before_relaxing": "SiGe, SiGe at 2.0 Å", "on_the_relaxed_bare_face": "each element's outermost atom lies at a depth of 0.0 Å for Ge and 0.8 Å for Si", "note": "The lattice lengths are the unstrained crystal's, and the bare levels the strained film's.", "hse06_gap_eV": 1.01, "r2scan_rvv10_gap_without_spin_orbit_coupling_eV": 0.72, "spin_orbit_coupling_included": true, "bare_ionisation_energy_eV": 5.09, "bare_electron_affinity_eV": 4.09}, "fit": "6 cells of SiGe(110) on 4 of Ba₄Ta₂O₉(0001), with [001] along [1-100], in 127.6 Å² and 336 atoms; the film is strained by +3.5% and −5.0% in the plane and +1.3% along its normal", "values": {"valence_offset_eV": 3.16, "conduction_offset_eV": -1.43, "work_of_separation_J_per_m2": 0.96, "shortest_distance_across_A": 1.89, "interface_dipole_eV": 3.97, "alignment": "straddling (type I), with the lower conduction edge in SiGe and the higher valence edge in SiGe"}, "standard_errors": {}, "definitions": {"valence_offset_eV": "The film's valence edge less the substrate's.", "conduction_offset_eV": "The film's conduction edge less the substrate's.", "work_of_separation_J_per_m2": "The energy to part the interface into two relaxed slabs, with the film still strained.", "shortest_distance_across_A": "The shortest distance between an atom of the substrate and one of the film.", "interface_dipole_eV": "How far joining raises the film's levels against the substrate's, from where a common vacuum level puts them."}, "search": ["the learned potential PET-MAD, with D3's dispersion, relaxed 32 placings, and has a work of separation of 0.95 J/m² for this one", "Ba₄Ta₂O₉(0001) is made neutral by a partly filled outer plane, and ends, before relaxing and in 2 cells of its face, in Ba, O₆ at 1.8 Å, Ba₂ at 2.2 Å, Ta₂ at 2.6 Å", "SiGe ends, before relaxing and in one cell of its face, in SiGe, SiGe at 2.0 Å", "the far face of SiGe, away from the interface, is capped with hydrogen, which the count of atoms includes"], "other_endings": [], "bonding": "shortest distance across 1.89 Å (Ge–O, the film's atom first); contacts within 1.17 times their covalent radii and 0.7 Å of both atoms' shortest: Ge–O 3.1 per nm² at 1.89–2.03 Å, Ge–Ba 4.7 per nm² at 3.16–3.52 Å, Si–Ba 6.3 per nm² at 3.33–3.79 Å", "structure": {"cell_A": [[0.0, 10.513, 0.0], [-12.139, 0.0, 0.0], [0.0, 0.0, 64.0]], "symbols": "Ba O O O O O O Ba Ba Ta Ta Ba O O O Ba O O O Ta Ta Ba Ba O O O O O O Ba Ba O O O O O O Ba Ba Ta Ta Ba O O O Ba O O O Ta Ta Ba Ba O O O O O O Ba Ba O O O O O O Ba Ba Ta Ta Ba O O O Ba O O O Ta Ta Ba Ba O O O O O O Ba Ba O O O O O O Ba Ba Ta Ta Ba O O O Ba O O O Ta Ta Ba Ba O O O O O O Ba Ba O O O O O O Ba Ba Ta Ta Ba O O O Ba O O O Ta Ta Ba Ba O O O O O O Ba Ba O O O O O O Ba Ba Ta Ta Ba O O O Ba O O O Ta Ta Ba Ba O O O O O O Ba Ge Si Ge Si Ge Si Ge Si Ge Si Ge Si Ge Si Ge Si Ge Si Ge Si Ge Si Ge Si H H Ge Si Ge Si Ge Si Ge Si Ge Si Ge Si Ge Si Ge Si Ge Si Ge Si Ge Si Ge Si H H Ge Si Ge Si Ge Si Ge Si Ge Si Ge Si Ge Si Ge Si Ge Si Ge Si Ge Si Ge Si H H Ge Si Ge Si Ge Si Ge Si Ge Si Ge Si Ge Si Ge Si Ge Si Ge Si Ge Si Ge Si H H Ge Si Ge Si Ge Si Ge Si Ge Si Ge Si Ge Si Ge Si Ge Si Ge Si Ge Si Ge Si H H Ge Si Ge Si Ge Si Ge Si Ge Si Ge Si Ge Si Ge Si Ge Si Ge Si Ge Si Ge Si H H", "substrate_atoms": 180, "positions_from_the_learned_potential_A": [[-6.03, 10.47, 7.7], [-1.27, 9.13, 9.18], [-4.06, 10.03, 9.02], [-3.46, 7.18, 9.22], [-4.52, 4.03, 9.24], [-1.31, 4.54, 9.27], [-0.36, 1.76, 9.19], [-3.04, 1.91, 9.66], [-6.03, 6.81, 9.54], [-2.98, 8.76, 10.02], [-6.09, 3.47, 10.05], [-6.07, 0.0, 11.62], [-4.47, 8.31, 11.49], [-2.72, 10.29, 11.52], [-1.85, 7.77, 11.52], [-3.03, 5.26, 11.36], [-1.46, 2.93, 11.57], [-5.81, 5.0, 11.53], [-4.89, 2.47, 11.55], [-3.03, 8.76, 13.02], [-6.07, 3.5, 13.02], [-3.03, 1.75, 13.46], [-6.07, 7.01, 13.46], [-3.45, 7.12, 13.86], [-1.4, 9.22, 13.86], [-4.25, 9.94, 13.86], [-0.42, 1.86, 13.86], [-4.44, 3.97, 13.86], [-1.21, 4.69, 13.86], [-6.07, 0.0, 15.63], [-3.03, 5.26, 15.63], [-2.62, 3.39, 17.41], [-4.66, 1.29, 17.41], [-1.82, 0.57, 17.41], [-5.65, 8.65, 17.41], [-1.63, 6.55, 17.41], [-4.85, 5.83, 17.41], [-3.03, 8.76, 17.81], [-6.07, 3.5, 17.81], [-3.03, 1.75, 18.25], [-6.07, 7.01, 18.25], [-6.07, 0.0, 19.74], [-1.58, 2.26, 19.74], [-3.32, 0.23, 19.74], [-4.2, 2.76, 19.74], [-3.03, 5.26, 19.74], [-4.61, 7.52, 19.74], [-0.29, 5.49, 19.74], [-1.17, 8.02, 19.74], [-3.03, 1.75, 21.22], [-6.07, 7.01, 21.22], [-3.03, 8.76, 21.67], [-6.07, 3.5, 21.67], [-4.66, 1.29, 22.07], [-1.82, 0.57, 22.07], [-2.62, 3.39, 22.07], [-1.63, 6.55, 22.07], [-4.85, 5.83, 22.07], [-5.65, 8.65, 22.07], [-6.07, 0.0, 23.84], [-3.03, 5.26, 23.84], [-1.4, 9.22, 25.62], [-4.25, 9.94, 25.62], [-3.45, 7.12, 25.62], [-4.44, 3.97, 25.62], [-1.21, 4.69, 25.62], [-0.42, 1.86, 25.62], [-3.03, 1.75, 26.01], [-6.07, 7.01, 26.01], [-3.04, 8.76, 26.44], [-6.07, 3.5, 26.47], [-6.11, 0.04, 27.99], [-4.49, 8.29, 27.95], [-2.8, 10.27, 28.04], [-1.82, 7.78, 27.94], [-2.97, 5.22, 27.94], [-1.45, 2.99, 27.95], [-5.76, 4.99, 27.98], [-4.93, 2.45, 27.99], [-2.9, 8.7, 29.38], [-6.06, 3.54, 29.45], [-2.87, 1.72, 30.02], [-6.04, 7.12, 29.83], [-3.31, 6.99, 30.07], [-1.37, 9.27, 30.32], [-4.25, 9.6, 30.53], [-0.24, 1.91, 30.18], [-4.41, 3.92, 30.27], [-1.27, 4.7, 30.29], [-3.19, 5.4, 31.98], [-12.1, 10.47, 7.7], [-7.34, 9.13, 9.18], [-10.13, 10.03, 9.02], [-9.53, 7.18, 9.22], [-10.59, 4.03, 9.24], [-7.38, 4.54, 9.27], [-6.43, 1.76, 9.19], [-9.11, 1.91, 9.66], [-12.1, 6.81, 9.54], [-9.05, 8.76, 10.02], [-0.02, 3.47, 10.05], [-0.0, 0.0, 11.62], [-10.54, 8.31, 11.49], [-8.79, 10.29, 11.52], [-7.92, 7.77, 11.52], [-9.1, 5.26, 11.36], [-7.53, 2.93, 11.57], [-11.88, 5.0, 11.53], [-10.96, 2.47, 11.55], [-9.1, 8.76, 13.02], [-0.0, 3.5, 13.02], [-9.1, 1.75, 13.46], [-0.0, 7.01, 13.46], [-9.52, 7.12, 13.86], [-7.47, 9.22, 13.86], [-10.32, 9.94, 13.86], [-6.48, 1.86, 13.86], [-10.51, 3.97, 13.86], [-7.28, 4.69, 13.86], [0.0, 0.0, 15.63], [-9.1, 5.26, 15.63], [-8.69, 3.39, 17.41], [-10.73, 1.29, 17.41], [-7.89, 0.57, 17.41], [-11.72, 8.65, 17.41], [-7.7, 6.55, 17.41], [-10.92, 5.83, 17.41], [-9.1, 8.76, 17.81], [-0.0, 3.5, 17.81], [-9.1, 1.75, 18.25], [-0.0, 7.01, 18.25], [0.0, 0.0, 19.74], [-7.64, 2.26, 19.74], [-9.39, 0.23, 19.74], [-10.27, 2.76, 19.74], [-9.1, 5.26, 19.74], [-10.68, 7.52, 19.74], [-6.36, 5.49, 19.74], [-7.24, 8.02, 19.74], [-9.1, 1.75, 21.22], [-0.0, 7.01, 21.22], [-9.1, 8.76, 21.67], [-0.0, 3.5, 21.67], [-10.73, 1.29, 22.07], [-7.89, 0.57, 22.07], [-8.69, 3.39, 22.07], [-7.7, 6.55, 22.07], [-10.92, 5.83, 22.07], [-11.72, 8.65, 22.07], [0.0, 0.0, 23.84], [-9.1, 5.26, 23.84], [-7.47, 9.22, 25.62], [-10.32, 9.94, 25.62], [-9.52, 7.12, 25.62], [-10.51, 3.97, 25.62], [-7.28, 4.69, 25.62], [-6.48, 1.86, 25.62], [-9.1, 1.75, 26.01], [-0.0, 7.01, 26.01], [-9.1, 8.76, 26.42], [-12.13, 3.5, 26.46], [-12.12, 0.06, 28.02], [-10.56, 8.23, 27.9], [-8.82, 10.28, 27.95], [-7.89, 7.8, 27.93], [-9.14, 5.22, 27.94], [-7.49, 2.96, 28.02], [-11.9, 5.07, 27.91], [-10.92, 2.56, 27.92], [-9.21, 8.75, 29.34], [-12.14, 3.59, 29.44], [-9.37, 1.72, 30.08], [-12.1, 7.0, 29.99], [-9.46, 7.06, 30.14], [-7.61, 9.26, 30.41], [-10.46, 9.84, 30.14], [-6.55, 1.9, 30.54], [-10.49, 4.19, 30.17], [-7.2, 4.76, 30.3], [-8.98, 5.4, 31.96], [-4.55, 0.15, 55.09], [-6.58, 9.37, 55.1], [-2.53, 8.04, 53.12], [-4.55, 1.48, 53.12], [-4.56, 0.15, 51.14], [-2.53, 9.37, 51.14], [-2.54, 8.04, 49.16], [-4.56, 1.48, 49.16], [-4.56, 0.15, 47.18], [-2.54, 9.37, 47.18], [-2.54, 2.78, 45.2], [-4.56, 1.48, 45.2], [-4.56, 0.15, 43.22], [-2.54, 9.37, 43.22], [-2.54, 8.04, 41.24], [-4.56, 1.48, 41.23], [-4.56, 0.15, 39.25], [-2.54, 9.37, 39.25], [-2.54, 7.97, 37.3], [-4.57, 1.51, 37.29], [-4.46, 0.05, 35.44], [-2.38, 9.31, 35.36], [-4.08, 9.3, 32.4], [-4.32, 1.06, 33.31], [-4.55, 1.1, 56.3], [-6.57, 8.44, 56.26], [-4.55, 5.4, 55.09], [-6.58, 4.12, 55.1], [-2.53, 2.79, 53.12], [-4.55, 6.74, 53.12], [-4.56, 5.41, 51.14], [-2.53, 4.11, 51.14], [-2.54, 2.78, 49.16], [-4.56, 6.74, 49.16], [-4.56, 5.41, 47.18], [-2.54, 4.11, 47.18], [-2.54, 8.04, 45.2], [-4.56, 6.74, 45.2], [-4.56, 5.41, 43.22], [-2.54, 4.11, 43.22], [-2.54, 2.78, 41.24], [-4.56, 6.74, 41.23], [-4.56, 5.41, 39.25], [-2.54, 4.11, 39.25], [-2.55, 2.83, 37.25], [-4.56, 6.59, 37.17], [-4.8, 5.39, 35.02], [-2.64, 4.03, 35.19], [-2.37, 2.57, 33.22], [-6.03, 7.94, 33.3], [-4.55, 6.35, 56.3], [-6.57, 3.18, 56.26], [-8.6, 0.15, 55.09], [-10.62, 9.37, 55.1], [-6.58, 8.04, 53.12], [-8.6, 1.48, 53.12], [-8.6, 0.15, 51.14], [-6.58, 9.37, 51.14], [-6.58, 8.04, 49.16], [-8.61, 1.48, 49.16], [-8.61, 0.15, 47.18], [-6.58, 9.37, 47.18], [-6.58, 2.78, 45.2], [-8.61, 1.48, 45.2], [-8.61, 0.15, 43.22], [-6.58, 9.37, 43.22], [-6.58, 8.04, 41.24], [-8.61, 1.48, 41.23], [-8.61, 0.15, 39.25], [-6.58, 9.37, 39.25], [-6.55, 7.96, 37.31], [-8.58, 1.53, 37.32], [-8.39, 0.23, 35.34], [-6.44, 9.23, 35.29], [-7.73, 9.43, 32.26], [-8.13, 2.25, 33.95], [-8.6, 1.1, 56.3], [-10.62, 8.44, 56.26], [-8.6, 5.4, 55.09], [-10.62, 4.12, 55.1], [-6.58, 2.79, 53.12], [-8.6, 6.74, 53.12], [-8.6, 5.41, 51.14], [-6.58, 4.11, 51.14], [-6.58, 2.78, 49.16], [-8.61, 6.74, 49.16], [-8.61, 5.41, 47.18], [-6.58, 4.11, 47.18], [-6.58, 8.04, 45.2], [-8.61, 6.74, 45.2], [-8.61, 5.41, 43.22], [-6.58, 4.11, 43.22], [-6.58, 2.78, 41.24], [-8.61, 6.74, 41.23], [-8.61, 5.41, 39.25], [-6.58, 4.11, 39.25], [-6.59, 2.83, 37.28], [-8.61, 6.72, 37.29], [-8.71, 5.67, 35.22], [-6.95, 4.01, 35.26], [-6.61, 1.27, 32.32], [-10.16, 8.48, 33.04], [-8.6, 6.35, 56.3], [-10.62, 3.18, 56.26], [-0.51, 0.15, 55.09], [-2.53, 9.37, 55.1], [-10.62, 8.04, 53.12], [-0.51, 1.48, 53.12], [-0.51, 0.15, 51.14], [-10.63, 9.37, 51.14], [-10.63, 8.04, 49.16], [-0.51, 1.48, 49.16], [-0.51, 0.15, 47.18], [-10.63, 9.37, 47.18], [-10.63, 2.78, 45.2], [-0.51, 1.48, 45.2], [-0.51, 0.15, 43.22], [-10.63, 9.37, 43.22], [-10.63, 8.04, 41.24], [-0.51, 1.48, 41.23], [-0.51, 0.15, 39.25], [-10.63, 9.37, 39.25], [-10.62, 8.04, 37.26], [-0.49, 1.57, 37.33], [-0.37, 0.14, 35.46], [-10.44, 9.4, 35.22], [-0.22, 9.58, 32.55], [-0.3, 1.35, 33.4], [-0.51, 1.1, 56.3], [-2.52, 8.44, 56.26], [-0.51, 5.4, 55.09], [-2.53, 4.12, 55.1], [-10.62, 2.79, 53.12], [-0.51, 6.74, 53.12], [-0.51, 5.41, 51.14], [-10.63, 4.11, 51.14], [-10.63, 2.78, 49.16], [-0.51, 6.74, 49.16], [-0.51, 5.41, 47.18], [-10.63, 4.11, 47.18], [-10.63, 8.04, 45.2], [-0.51, 6.74, 45.2], [-0.51, 5.41, 43.22], [-10.63, 4.11, 43.22], [-10.63, 2.78, 41.24], [-0.51, 6.74, 41.23], [-0.51, 5.41, 39.25], [-10.63, 4.11, 39.25], [-10.63, 2.87, 37.22], [-0.55, 6.67, 37.2], [-0.68, 5.57, 35.07], [-10.74, 4.25, 35.2], [-10.48, 2.83, 33.3], [-2.05, 8.2, 33.37], [-0.51, 6.35, 56.3], [-2.52, 3.18, 56.26]], "relaxed_positions_A": [[-6.03, 10.47, 7.7], [-1.27, 9.13, 9.18], [-4.06, 10.03, 9.02], [-3.46, 7.18, 9.22], [-4.52, 4.03, 9.24], [-1.31, 4.54, 9.27], [-0.36, 1.76, 9.19], [-3.04, 1.91, 9.66], [-6.03, 6.81, 9.54], [-2.98, 8.76, 10.02], [-6.09, 3.47, 10.05], [-6.07, 0.0, 11.62], [-4.47, 8.31, 11.49], [-2.72, 10.29, 11.52], [-1.85, 7.77, 11.52], [-3.03, 5.26, 11.36], [-1.46, 2.93, 11.57], [-5.81, 5.0, 11.53], [-4.89, 2.47, 11.55], [-3.03, 8.76, 13.02], [-6.07, 3.5, 13.02], [-3.03, 1.75, 13.46], [-6.07, 7.01, 13.46], [-3.45, 7.12, 13.86], [-1.4, 9.22, 13.86], [-4.25, 9.94, 13.86], [-0.42, 1.86, 13.86], [-4.44, 3.97, 13.86], [-1.21, 4.69, 13.86], [-6.07, 0.0, 15.63], [-3.03, 5.26, 15.63], [-2.62, 3.39, 17.41], [-4.66, 1.29, 17.41], [-1.82, 0.57, 17.41], [-5.65, 8.65, 17.41], [-1.63, 6.55, 17.41], [-4.85, 5.83, 17.41], [-3.03, 8.76, 17.81], [-6.07, 3.5, 17.81], [-3.03, 1.75, 18.25], [-6.07, 7.01, 18.25], [-6.07, 0.0, 19.74], [-1.58, 2.26, 19.74], [-3.32, 0.23, 19.74], [-4.2, 2.76, 19.74], [-3.03, 5.26, 19.74], [-4.61, 7.52, 19.74], [-0.29, 5.49, 19.74], [-1.17, 8.02, 19.74], [-3.03, 1.75, 21.22], [-6.07, 7.01, 21.22], [-3.03, 8.76, 21.67], [-6.07, 3.5, 21.67], [-4.66, 1.29, 22.07], [-1.82, 0.57, 22.07], [-2.62, 3.39, 22.07], [-1.63, 6.55, 22.07], [-4.85, 5.83, 22.07], [-5.65, 8.65, 22.07], [-6.07, 0.0, 23.84], [-3.03, 5.26, 23.84], [-1.4, 9.22, 25.62], [-4.25, 9.94, 25.62], [-3.45, 7.12, 25.62], [-4.44, 3.97, 25.62], [-1.21, 4.69, 25.62], [-0.42, 1.86, 25.62], [-3.03, 1.75, 26.01], [-6.07, 7.01, 26.01], [-3.04, 8.76, 26.45], [-6.06, 3.5, 26.47], [-6.13, 0.03, 27.99], [-4.43, 8.29, 27.98], [-2.75, 10.26, 28.06], [-1.77, 7.8, 27.96], [-2.98, 5.21, 27.96], [-1.46, 2.98, 27.94], [-5.78, 4.99, 27.96], [-4.93, 2.45, 27.98], [-2.87, 8.69, 29.41], [-6.08, 3.53, 29.45], [-2.91, 1.75, 30.02], [-6.04, 7.1, 29.84], [-3.27, 6.99, 30.09], [-1.29, 9.27, 30.43], [-4.2, 9.58, 30.55], [-0.23, 1.86, 30.17], [-4.44, 3.97, 30.23], [-1.3, 4.65, 30.27], [-3.18, 5.36, 32.02], [-12.1, 10.47, 7.7], [-7.34, 9.13, 9.18], [-10.13, 10.03, 9.02], [-9.53, 7.18, 9.22], [-10.59, 4.03, 9.24], [-7.38, 4.54, 9.27], [-6.43, 1.76, 9.19], [-9.11, 1.91, 9.66], [-12.1, 6.81, 9.54], [-9.05, 8.76, 10.02], [-0.02, 3.47, 10.05], [-0.0, 0.0, 11.62], [-10.54, 8.31, 11.49], [-8.79, 10.29, 11.52], [-7.92, 7.77, 11.52], [-9.1, 5.26, 11.36], [-7.53, 2.93, 11.57], [-11.88, 5.0, 11.53], [-10.96, 2.47, 11.55], [-9.1, 8.76, 13.02], [0.0, 3.5, 13.02], [-9.1, 1.75, 13.46], [0.0, 7.01, 13.46], [-9.52, 7.12, 13.86], [-7.47, 9.22, 13.86], [-10.32, 9.94, 13.86], [-6.48, 1.86, 13.86], [-10.51, 3.97, 13.86], [-7.28, 4.69, 13.86], [0.0, 0.0, 15.63], [-9.1, 5.26, 15.63], [-8.69, 3.39, 17.41], [-10.73, 1.29, 17.41], [-7.89, 0.57, 17.41], [-11.72, 8.65, 17.41], [-7.7, 6.55, 17.41], [-10.92, 5.83, 17.41], [-9.1, 8.76, 17.81], [0.0, 3.5, 17.81], [-9.1, 1.75, 18.25], [0.0, 7.01, 18.25], [0.0, 0.0, 19.74], [-7.64, 2.26, 19.74], [-9.39, 0.23, 19.74], [-10.27, 2.76, 19.74], [-9.1, 5.26, 19.74], [-10.68, 7.52, 19.74], [-6.36, 5.49, 19.74], [-7.24, 8.02, 19.74], [-9.1, 1.75, 21.22], [0.0, 7.01, 21.22], [-9.1, 8.76, 21.67], [0.0, 3.5, 21.67], [-10.73, 1.29, 22.07], [-7.89, 0.57, 22.07], [-8.69, 3.39, 22.07], [-7.7, 6.55, 22.07], [-10.92, 5.83, 22.07], [-11.72, 8.65, 22.07], [0.0, 0.0, 23.84], [-9.1, 5.26, 23.84], [-7.47, 9.22, 25.62], [-10.32, 9.94, 25.62], [-9.52, 7.12, 25.62], [-10.51, 3.97, 25.62], [-7.28, 4.69, 25.62], [-6.48, 1.86, 25.62], [-9.1, 1.75, 26.01], [0.0, 7.01, 26.01], [-9.1, 8.76, 26.42], [-12.13, 3.5, 26.46], [-12.1, 0.05, 28.01], [-10.56, 8.21, 27.88], [-8.82, 10.27, 27.93], [-7.87, 7.8, 27.91], [-9.13, 5.22, 27.94], [-7.5, 2.95, 28.01], [-11.91, 5.06, 27.9], [-10.93, 2.55, 27.91], [-9.21, 8.72, 29.33], [-12.14, 3.55, 29.42], [-9.37, 1.71, 30.09], [-12.07, 6.91, 29.99], [-9.44, 7.02, 30.1], [-7.6, 9.26, 30.35], [-10.46, 9.82, 30.12], [-6.54, 1.89, 30.51], [-10.51, 4.19, 30.13], [-7.23, 4.74, 30.28], [-9.02, 5.38, 31.99], [-4.6, 0.15, 55.06], [-6.63, 9.38, 55.07], [-2.58, 8.05, 53.09], [-4.6, 1.49, 53.09], [-4.6, 0.16, 51.11], [-2.58, 9.37, 51.11], [-2.58, 8.04, 49.13], [-4.61, 1.49, 49.13], [-4.61, 0.16, 47.15], [-2.58, 9.37, 47.15], [-2.58, 2.78, 45.17], [-4.61, 1.49, 45.17], [-4.61, 0.16, 43.19], [-2.58, 9.37, 43.19], [-2.58, 8.04, 41.21], [-4.61, 1.49, 41.21], [-4.61, 0.16, 39.23], [-2.58, 9.37, 39.23], [-2.61, 7.95, 37.28], [-4.6, 1.52, 37.28], [-4.53, 0.07, 35.43], [-2.43, 9.35, 35.37], [-4.14, 9.25, 32.43], [-4.36, 1.0, 33.27], [-4.6, 1.1, 56.27], [-6.62, 8.44, 56.23], [-4.6, 5.41, 55.06], [-6.63, 4.12, 55.07], [-2.58, 2.79, 53.09], [-4.6, 6.74, 53.09], [-4.6, 5.41, 51.11], [-2.58, 4.12, 51.11], [-2.58, 2.78, 49.13], [-4.61, 6.74, 49.13], [-4.61, 5.41, 47.15], [-2.58, 4.12, 47.15], [-2.58, 8.04, 45.17], [-4.61, 6.74, 45.17], [-4.61, 5.41, 43.19], [-2.58, 4.12, 43.19], [-2.58, 2.78, 41.21], [-4.61, 6.74, 41.21], [-4.61, 5.41, 39.23], [-2.58, 4.12, 39.23], [-2.57, 2.81, 37.24], [-4.65, 6.6, 37.14], [-4.86, 5.26, 35.08], [-2.68, 3.99, 35.15], [-2.45, 2.52, 33.22], [-6.15, 7.93, 33.28], [-4.6, 6.35, 56.27], [-6.62, 3.18, 56.23], [-8.65, 0.15, 55.06], [-10.67, 9.38, 55.07], [-6.63, 8.05, 53.09], [-8.65, 1.49, 53.09], [-8.65, 0.16, 51.11], [-6.63, 9.37, 51.11], [-6.63, 8.04, 49.13], [-8.65, 1.49, 49.13], [-8.65, 0.16, 47.15], [-6.63, 9.37, 47.15], [-6.63, 2.78, 45.17], [-8.65, 1.49, 45.17], [-8.65, 0.16, 43.19], [-6.63, 9.37, 43.19], [-6.63, 8.04, 41.21], [-8.65, 1.49, 41.21], [-8.65, 0.16, 39.23], [-6.63, 9.37, 39.23], [-6.63, 7.97, 37.28], [-8.62, 1.5, 37.28], [-8.45, 0.22, 35.29], [-6.5, 9.23, 35.27], [-7.83, 9.43, 32.22], [-8.19, 2.21, 33.87], [-8.65, 1.1, 56.27], [-10.67, 8.44, 56.23], [-8.65, 5.41, 55.06], [-10.67, 4.12, 55.07], [-6.63, 2.79, 53.09], [-8.65, 6.74, 53.09], [-8.65, 5.41, 51.11], [-6.63, 4.12, 51.11], [-6.63, 2.78, 49.13], [-8.65, 6.74, 49.13], [-8.65, 5.41, 47.15], [-6.63, 4.12, 47.15], [-6.63, 8.04, 45.17], [-8.65, 6.74, 45.17], [-8.65, 5.41, 43.19], [-6.63, 4.12, 43.19], [-6.63, 2.78, 41.21], [-8.65, 6.74, 41.21], [-8.65, 5.41, 39.23], [-6.63, 4.12, 39.23], [-6.63, 2.82, 37.26], [-8.68, 6.74, 37.28], [-8.77, 5.61, 35.24], [-7.03, 3.97, 35.19], [-6.61, 1.24, 32.29], [-10.3, 8.52, 32.92], [-8.65, 6.35, 56.27], [-10.67, 3.18, 56.23], [-0.56, 0.15, 55.06], [-2.58, 9.38, 55.07], [-10.67, 8.05, 53.09], [-0.56, 1.49, 53.09], [-0.56, 0.16, 51.11], [-10.68, 9.37, 51.11], [-10.68, 8.04, 49.13], [-0.56, 1.49, 49.13], [-0.56, 0.16, 47.15], [-10.68, 9.37, 47.15], [-10.68, 2.78, 45.17], [-0.56, 1.49, 45.17], [-0.56, 0.16, 43.19], [-10.68, 9.37, 43.19], [-10.68, 8.04, 41.21], [-0.56, 1.49, 41.21], [-0.56, 0.16, 39.23], [-10.68, 9.37, 39.23], [-10.67, 8.07, 37.18], [-0.5, 1.56, 37.28], [-0.42, 0.15, 35.4], [-10.5, 9.43, 35.14], [-0.41, 9.58, 32.23], [-0.39, 1.28, 33.33], [-0.56, 1.1, 56.27], [-2.57, 8.44, 56.23], [-0.56, 5.41, 55.06], [-2.58, 4.12, 55.07], [-10.67, 2.79, 53.09], [-0.56, 6.74, 53.09], [-0.56, 5.41, 51.11], [-10.68, 4.12, 51.11], [-10.68, 2.78, 49.13], [-0.56, 6.74, 49.13], [-0.56, 5.41, 47.15], [-10.68, 4.12, 47.15], [-10.68, 8.04, 45.17], [-0.56, 6.74, 45.17], [-0.56, 5.41, 43.19], [-10.68, 4.12, 43.19], [-10.68, 2.78, 41.21], [-0.56, 6.74, 41.21], [-0.56, 5.41, 39.23], [-10.68, 4.12, 39.23], [-10.64, 2.88, 37.2], [-0.56, 6.7, 37.18], [-0.73, 5.5, 35.1], [-10.77, 4.21, 35.13], [-10.56, 2.79, 33.21], [-2.08, 8.2, 33.36], [-0.56, 6.35, 56.27], [-2.57, 3.18, 56.23]], "largest_force_eV_per_A": 0.039}, "notes_on_the_results": {"warnings": ["Ba₄Ta₂O₉'s bare levels, and so the dipole, are those of its partly filled plane, and may be far from a real surface's. So may the line-up, where the crystals hardly bond.", "Alone, the slab of SiGe has states deep in its gap, as a face that isn't fully reconstructed does. Its bare levels, the dipole and the work may therefore be far from a real surface's, and so may the line-up where the crystals hardly bond.", "The joined cell has next to no gap in r²SCAN, so the offsets depend on how the states there are filled.", "The joined cell has rearranged, moving an atom of Ge in SiGe by 2.6 Å, and another search could end elsewhere."]}, "run_times": ["structure search with the learned potential PET-MAD and D3 (336 atoms): 899 s on 16 vCPUs (AMD EPYC).", "r²SCAN+rVV10 potentials and edges of a bulk crystal in our DFT code, 2 runs (2 to 30 atoms): 3 to 9 s each on 16 vCPUs (AMD EPYC).", "HSE06 band edges of a bulk crystal in our DFT code (30 atoms): 21 s on 60 vCPUs (AMD EPYC).", "HSE06 band edges of a bulk crystal in our DFT code (2 atoms): 4 s on 16 vCPUs (AMD EPYC).", "r²SCAN+rVV10 relaxation of a slab in our DFT code (336 atoms): 1,542 s on 60 vCPUs (AMD EPYC).", "r²SCAN+rVV10 single point of a slab in our DFT code (336 atoms): 435 s on 60 vCPUs (Intel Xeon).", "r²SCAN+rVV10 relaxation of a slab in our DFT code, 2 runs (156 to 180 atoms): 219 to 241 s each on 16 vCPUs (AMD EPYC).", "r²SCAN+rVV10 single point of a slab in our DFT code, 2 runs (156 to 180 atoms): 76 to 166 s each on 16 vCPUs (AMD EPYC)."]}